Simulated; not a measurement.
{"property": "how strain changes a point defect's energies", "host": "wurtzite GaN", "formula": "GaN", "defect": "Al on a site of Ga paired with F on a site of N", "symbol": "Al_Ga–F_N", "method": "Plane-wave PAW DFT, in a supercell of 156 sites with one k-point away from Γ, Gaussian smearing of 0.01 eV and no symmetry, at 0 K and without vibrations, dispersion or spin–orbit coupling. Each charge starts from its own lowest site, structure and spin, which a search of many sites, rebonded shapes and random moves had found in r²SCAN and HSE06, without strain and with an older build. HSE06 relaxed the atoms to 0.005 eV/Å without strain, and to 0.01 at each strain of the series. DD-r²SCAN and r²SCAN each moved the atoms again, without strain. Each method has its own lattice and elastic constants, and its cutoff's middle is 510 eV in HSE06, 570 eV in DD-r²SCAN and 570 eV in r²SCAN. DD-r²SCAN is a dielectric-dependent global hybrid on r²SCAN, whose 18.4% of exact exchange is the inverse of r²SCAN's optical permittivity. G₀W₀ gives only the slope of the host's gap, on r²SCAN's orbitals and lattice and among 6×6×2 k-points, and warned that its gap or screening isn't converged. Each relaxed cell was searched for lower electronic states. A strained one starts from the unstrained structure and magnetic order, so another form may come lower under strain. Dipoles come from the stress less the perfect supercell's, averaged over the defect's own symmetry. Charged formation energies have Kumagai and Oba's correction, with r²SCAN's static permittivity and its slope in the strain. Their dipoles take the band edge's own slope, in place of the program's estimated offset.", "known_error": "Against measurements, and as a share of their mean size, HSE06 missed the volumes of 12 dopants in Si, Ge, GaAs and diamond by 20% on average, the pressure shifts of 16 levels in Si, Ge, GaAs and InP by 19%, and the traceless dipoles of 6 defects in Si and diamond by 26%, with every clear sign right. Most of those levels' shifts are largely the band's own. No other host was checked, and so no oxide or nitride.", "definitions": "Strain and stress are positive in tension. The conventional cell's a lies along x and its b in the plane of x and y, and tensors are listed as xx, yy, zz, yz, xz and xy. The elastic dipole is minus the formation energy's slope in the strain, with the atoms' chemical potentials fixed. The relaxation volume is that energy's slope in the pressure, where 1 Å³ is 6.24 meV/GPa. It's the crystal's change of volume at a fixed number of sites. An atom's listed neighbours are only its nearest, and may leave out bonds that are over about a tenth longer. A charged defect's values depend on where its electrons go, and have the Fermi level tied to the valence band's top unless they name the conduction band. Where a strain splits either edge, dipoles and slopes take its mean, while the series takes the highest valence state and the lowest conduction one. Under biaxial strain the crystal is a film on the named plane with a free face, and under uniaxial stress a bar along the named direction with free sides, both by linear elasticity. Slopes are for the printed orientation under each equivalent plane or direction. The series takes at each sign the one that lowers the energy most, as if the defect could turn. Each charge is oriented and turned by itself, so the difference of two charges' printed slopes needn't be a level's. The values hold only for the printed form and its copies under the host's symmetry. Any form on an unlike site or along an unlike bond (basal instead of along c, or the reverse) wasn't strained, though it can lie close in energy and have slopes of the other sign.", "notes": ["At a biaxial strain of -2% in HSE06, the charge 0 may have changed its form, as an atom moved 0.39 Å."], "host_crystal": {"space_group": "P6_3mc", "a_b_c_Å": {"HSE06": [3.185, 3.185, 5.178], "DD-r²SCAN": [3.171, 3.171, 5.157], "r²SCAN": [3.184, 3.184, 5.184]}, "volume_per_atom_Å3": {"HSE06": 11.37, "DD-r²SCAN": 11.23, "r²SCAN": 11.38}, "bulk_modulus_GPa": {"HSE06": 199, "DD-r²SCAN": 209, "r²SCAN": 196}, "elastic_constants_in_HSE06_GPa": {"C11": 368, "C12": 134, "C13": 96, "C33": 402, "C44": 101, "C66": 117}, "band_gap_eV": {"HSE06": 3.22, "DD-r²SCAN": 3.81, "r²SCAN": 2.37}, "gap_under_pressure_meV_per_GPa": {"HSE06": 38.6, "DD-r²SCAN": 37.6, "r²SCAN": 35.7, "G₀W₀": 46.2}, "dipole_to_add_per_unit_charge_for_the_conduction_band_in_HSE06_eV": [5.9, 5.9, 11.2, 0.0, 0.0, 0.0]}, "states": [{"charge": 2, "net_spin_μB": 0, "structure_in_HSE06": {"point_group_within_0.1_Å": "m", "in_words": "One Al has 3 N at 1.85 to 1.86 Å and 1 F at 1.88 Å, and lies 0.16 Å from a site of Ga, which in the perfect crystal has 4 neighbours at a mean 1.95 Å. One F has 1 Al at 1.88 Å, and lies 0.23 Å from a site of N, which in the perfect crystal has 4 neighbours at a mean 1.95 Å. The host's other largest moves are Ga by 0.38 Å, Ga by 0.30 Å and Ga by 0.30 Å.", "nearest_atoms_Å": ["Al 0.00 -0.89 0.30", "F 0.00 0.89 -0.29", "N 1.56 -1.64 -0.37", "N -1.56 -1.63 -0.37", "N 0.00 -0.74 2.15", "Ga 1.84 2.15 0.35", "Ga -1.84 2.15 0.35", "Ga 0.00 1.09 -2.72"]}, "Bader_charges_and_volumes_in_HSE06": "Al +2.50 e and 3.9 Å³; F -0.91 e and 13.2 Å³; the perfect host's Ga +1.69 e and 9.1 Å³; the perfect host's N -1.69 e and 13.7 Å³", "elastic_dipole_eV": {"HSE06": [9.0, 8.6, 2.5, 0.1, 0.0, 0.0], "DD-r²SCAN": [9.1, 8.7, 2.2, 0.1, 0.0, 0.0], "r²SCAN": [9.4, 9.0, 2.5, 0.1, 0.0, 0.0]}, "relaxation_volume_Å3": {"HSE06": 5.4, "DD-r²SCAN": 5.1, "r²SCAN": 5.7}, "relaxation_volume_with_the_Fermi_level_at_the_conduction_band_Å3": {"HSE06": 17.8, "DD-r²SCAN": 17.1, "r²SCAN": 17.1}, "slopes_of_the_formation_energy": {"meV_per_%_of_biaxial_strain": {"(0 0 1)": {"HSE06": -165, "DD-r²SCAN": -166, "r²SCAN": -173}}, "meV_per_%_of_strain_under_uniaxial_stress": {"[1 0 0]": {"HSE06": -59, "DD-r²SCAN": -59, "r²SCAN": -61}, "[1 1 0], [0 1 0]": {"HSE06": -55, "DD-r²SCAN": -55, "r²SCAN": -57}}}}, {"charge": 0, "net_spin_μB": 0, "structure_in_HSE06": {"point_group_within_0.1_Å": "1", "in_words": "One Al has 1 F at 1.75 Å and 3 N at 1.86 Å, and lies 0.37 Å from a site of Ga, which in the perfect crystal has 4 neighbours at a mean 1.95 Å. One F lies between the sites, with 1 Al at 1.75 Å and 1 Ga at 2.00 Å. A site of N, which in the perfect crystal has 4 neighbours at a mean 1.95 Å, is empty, with 2 Ga at 1.84 to 1.85 Å, 1 Ga at 2.17 Å and 1 Al at 2.32 Å from its middle.", "nearest_atoms_Å": ["Al 0.09 -0.14 -1.32", "F -0.23 0.34 0.33", "Ga 0.32 -1.89 1.72", "Ga 1.71 0.50 1.72", "N 1.71 0.69 -1.64", "N 0.15 -1.98 -1.61", "N -1.50 0.74 -1.75", "Ga -1.63 0.83 1.68"]}, "Bader_charges_and_volumes_in_HSE06": "Al +2.50 e and 3.7 Å³; F -0.94 e and 11.1 Å³", "elastic_dipole_eV": {"HSE06": [4.1, -1.2, 11.4, -2.0, 2.9, -5.4], "DD-r²SCAN": [4.1, -1.3, 11.3, -2.1, 3.0, -5.7], "r²SCAN": [3.9, -1.2, 11.2, -2.0, 2.7, -5.4]}, "relaxation_volume_Å3": {"HSE06": 3.9, "DD-r²SCAN": 3.6, "r²SCAN": 3.8}, "slopes_of_the_formation_energy": {"meV_per_%_of_biaxial_strain": {"(0 0 1)": {"HSE06": 26, "DD-r²SCAN": 28, "r²SCAN": 26}}, "meV_per_%_of_strain_under_uniaxial_stress": {"[1 0 0]": {"HSE06": -26, "DD-r²SCAN": -26, "r²SCAN": -25}, "[1 1 0]": {"HSE06": 88, "DD-r²SCAN": 93, "r²SCAN": 87}, "[0 1 0]": {"HSE06": -35, "DD-r²SCAN": -39, "r²SCAN": -36}}}}], "levels": [{"transition": "(+2/0)", "notes": ["These charges' lowest forms are different centres, on unlike sites, along unlike axes or with their parts exchanged. So this level and its shifts hold only if the defect can move from one to the other."], "above_the_valence_band_eV": {"HSE06": 2.58, "DD-r²SCAN": 2.81, "r²SCAN": 1.98}, "growth_of_its_distance_from_the_valence_band_meV_per_GPa": {"HSE06": -5, "DD-r²SCAN": -5, "r²SCAN": -6}, "growth_of_its_distance_from_the_conduction_band_meV_per_GPa": {"HSE06": 43, "DD-r²SCAN": 42, "r²SCAN": 42}}], "agreement_of_the_methods": "Each of the defect's volumes and slopes has 3 methods. Of the 12 that aren't close to zero, they agree on every sign, and their range is a median 7% of the largest size. They agree on the order of the charges' volumes.", "series_in_HSE06": {"hydrostatic_pressure": {"volume_change_%": [-1.5, 0.0, 1.5], "pressure_GPa": [3.09, 0.0, -2.88], "band_gap_eV": [3.341, 3.225, 3.11], "charge_+2": {"change_in_formation_energy_meV": [100, 0, -102], "the_same_at_the_conduction_band_meV": [332, 0, -332], "mean_distance_from_Al_to_its_3_nearest_N_Å": [1.845, 1.854, 1.863], "mean_distance_from_F_to_its_1_nearest_Al_Å": [1.88, 1.876, 1.872]}, "charge_0": {"change_in_formation_energy_meV": [69, 0, -75], "mean_distance_from_Al_to_its_1_nearest_F_Å": [1.75, 1.754, 1.758], "mean_distance_from_F_to_its_1_nearest_Al_Å": [1.75, 1.754, 1.758]}, "(+2/0)_between_different_centres_above_the_valence_band_eV": [2.566, 2.581, 2.595]}, "biaxial_strain_on_(0 0 1)": {"strain_%": [-2.0, -1.0, 0.0, 1.0, 2.0], "stress_GPa": [-9.77, -4.71, 0.0, 4.37, 8.4], "volume_change_per_unit_strain": 1.52, "band_gap_eV": [3.321, 3.282, 3.225, 3.094, 2.944], "rise_of_the_valence_top_beyond_its_mean_slope_meV": [15, 4, 0, 62, 137], "charge_+2": {"change_in_formation_energy_meV": [327, 165, 0, -51, -93], "the_same_at_the_conduction_band_meV": [519, 279, 0, -313, -655], "mean_distance_from_Al_to_its_3_nearest_N_Å": [1.836, 1.845, 1.854, 1.863, 1.872], "mean_distance_from_F_to_its_1_nearest_Al_Å": [1.876, 1.878, 1.876, 1.873, 1.866]}, "charge_0": {"change_in_formation_energy_meV": [-194, -54, 0, 5, -24], "mean_distance_from_Al_to_its_1_nearest_F_Å": [1.708, 1.733, 1.754, 1.769, 1.783], "mean_distance_from_F_to_its_1_nearest_Al_Å": [1.708, 1.733, 1.754, 1.769, 1.783]}, "(+2/0)_between_different_centres_above_the_valence_band_eV": [2.321, 2.472, 2.581, 2.609, 2.616]}, "uniaxial_stress_along_[1 0 0]_unless_another_is_named": {"strain_%": [-1.0, 0.0, 1.0], "stress_GPa": [-3.15, 0.0, 3.02], "volume_change_per_unit_strain": 0.52, "band_gap_eV": [3.206, 3.225, 3.166], "rise_of_the_valence_top_beyond_its_mean_slope_meV": [39, 0, 36], "charge_+2": {"direction": ["[1 1 0]", null, "[1 0 0]"], "change_in_formation_energy_meV": [129, 0, 9], "the_same_at_the_conduction_band_meV": [91, 0, -109], "mean_distance_from_Al_to_its_3_nearest_N_Å": [1.852, 1.854, 1.858], "mean_distance_from_F_to_its_1_nearest_Al_Å": [1.876, 1.876, 1.873]}, "charge_0": {"direction": ["[1 1 0]", null, "[0 1 0]"], "change_in_formation_energy_meV": [-95, 0, -41], "mean_distance_from_Al_to_its_1_nearest_F_Å": [1.751, 1.754, 1.763], "mean_distance_from_F_to_its_1_nearest_Al_Å": [1.751, 1.754, 1.763]}, "(+2/0)_between_different_centres_above_the_valence_band_eV": [2.469, 2.581, 2.557]}}, "run_times": ["HSE06 relaxation and search for lower states of the perfect supercell, in the DFT code (156 atoms): 30 s on one H200.", "HSE06 relaxation and search for lower states, in the DFT code, 2 runs (156 atoms): 29 to 31 s each on one H100.", "HSE06 relaxations and searches for lower states under strain of the perfect supercell, in the DFT code, 4 runs (156 atoms): 46 to 88 s each on one H200.", "HSE06 relaxations and searches for lower states under strain of the perfect supercell, in the DFT code (156 atoms): 52 s on one H100.", "HSE06 relaxations and searches for lower states under strain, in the DFT code, 2 runs (156 atoms): 182 to 229 s each on one H100.", "DD-r²SCAN relaxation and search for lower states of the perfect supercell, in the DFT code (156 atoms): 40 s on one H200.", "DD-r²SCAN relaxation and search for lower states, in the DFT code, 2 runs (156 atoms): 41 to 49 s each on one H100.", "r²SCAN relaxation and search for lower states of the perfect supercell, in the DFT code (156 atoms): 181 s on 8 vCPUs (AMD EPYC).", "r²SCAN relaxation and search for lower states, in the DFT code, 2 runs (156 atoms): 163 to 317 s each on 8 vCPUs (AMD EPYC, Intel Xeon)."]}